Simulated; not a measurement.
{"formula": "BaLuF5", "space_group": "C2/c", "property": "effective masses", "method": {"name": "r²SCAN without spin–orbit coupling or phonons, as the bare bands' conductivity masses, averaged over each edge's carriers at 300 K", "program": "The DFT code and BoltzTraP2 26.3.1", "known_error": "We have no test on bands as narrow as its holes', whose masses depend strongly on the functional, and whose real carriers often hop as small polarons, while in our tests the electrons' masses of 12 semiconductors were 8% off HSE06's."}, "notes": ["A carrier's mass is the harmonic mean over directions.", "The distance to the next band is the least at one k-point, among the states within 0.1 eV of the edge.", "A density-of-states mass gives the effective density of states at 300 K, and can lie under the conductivity mass where a band isn't parabolic.", "Spin–orbit coupling on its heavy atoms can change the masses markedly.", "r²SCAN puts lutetium's filled 4f level too high, so it may form the valence top here or mix into it, where a real crystal's doesn't.", "Values are capped at 50 mₑ. A heavier mass is only rough, and the interpolation's noise can make it far too light.", "Coordinates of k are in the reciprocal axes of the conventional cell.", "The remaining notes are on the crystal's structure and ground state.", "r²SCAN puts Lu's filled 4f levels above fluorine's 2p band, so a fluoride's gap can be too narrow in r²SCAN. In our tests two Lu fluorides' gaps lay 1.2 to 1.3 eV under those with Y in place of Lu, against 0.2 to 0.3 in HSE06.", "The gap of a halide in r²SCAN is typically 25 to 35% too narrow, by our tests."], "caution": "Some of these results are doubtful; see the notes after them.", "structure": {"cell": {"a": 4.401, "b": 15.986, "c": 5.796, "beta": 92.53}, "sites": [["Ba", "4e", 0, 0.1713, 0.25], ["Lu", "4e", 0, 0.4267, 0.25], ["F", "4e", 0, 0.8832, 0.25], ["F", "8f", 0.0114, 0.3179, 0.013], ["F", "8f", 0.2268, 0.4673, 0.5906]], "relaxed_in": "r²SCAN", "starting_structure": "a guess, made by putting other elements into another crystal's structure, and relaxing or resizing it with learned potentials"}, "values": {"electron_mass_mₑ": 0.59, "electron_masses_by_direction_mₑ": {"along b": 0.56, "at 16° from a": 0.6, "at 16° from the normal to the ab plane": 0.63}, "electron_density_of_states_mass_mₑ": 0.58, "effective_density_of_conduction_states_at_300_K_per_cm3": 1.1e+19, "conduction_bottom_at": "Γ", "distance_to_the_next_conduction_band_eV": 0.61, "hole_mass_mₑ": 31, "hole_masses_by_direction_mₑ": {"at 12° from [10−1]": 19, "at 3° from [101]": 27, "along b": "over 50"}, "hole_density_of_states_mass_mₑ": 21, "effective_density_of_valence_states_at_300_K_per_cm3": 2.4e+21, "valence_top_at": "Γ", "distance_to_the_next_valence_band_eV": 0.0}, "ground_state": {"method": "r²SCAN", "program": "dft", "energy_above_hull_meV_per_atom": 0, "magnetic_order": "none"}, "notes_on_the_results": {"notes": ["Holes, whose edge lies at Γ: 18.8 mₑ at 12° from [10−1], 27.0 at 3° from [101] and 130 along b, with a harmonic mean of 30.6. Their density-of-states mass, with all bands and valleys, is 20.9 mₑ. At the edge's own wavevector, the next band lies 0.06 eV lower. Among the states within 0.1 eV of the edge, that vertical distance falls to zero.", "With spin–orbit coupling the valence top is at a point near k = (0.39, 0.83, −0.17), so the holes' masses may differ from these."]}, "run_times": {"this_property": ["r²SCAN single point with band energies, 5 runs (14 atoms, 48 k-points): from 12 s (bands at 320 k-points) to 20 s (bands at 156 k-points) on 16 vCPUs, summing to 84 s.", "BoltzTraP2, band interpolation and Boltzmann transport (14 atoms, 16 bands, 350 irreducible k-points): 15 s on 4 vCPUs (Intel Xeon).", "Together these used 23 vCPU-minutes."]}}